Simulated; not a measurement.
{"material": "P4/nmm LaOF(001) on Fdd2 PtF₄(100)", "family": "junctions of semiconductors and insulators", "design": {"substrate": "PtF4", "film": "LaOF", "fit": 1}, "method": "One abrupt interface between two stoichiometric slabs in vacuum, at 0 K, with the film strained to the substrate. Indices are on the axes of each space group's standard setting. Each crystal was relaxed beforehand in r²SCAN+rVV10 in VASP. The learned potential PET-MAD ranked its faces and endings, and with D3 chose the arrangement, and but for magnetic metals and some other magnets set the film's thinning and inner displacements and each slab's far face, which DFT holds as they are. r²SCAN+rVV10 in our DFT code (PAW, 480 eV, dipole correction) relaxed up to 6 Å on each side of the interface, and the same atoms of each slab alone, for up to three pairs of endings. The values are those of the pair with the highest work of separation less the cost of its two cuts, which is the potential's less what the bare slabs gain in DFT. Band edges are those of the unstrained bulk crystals in HSE06, plus any spin–orbit shift from r²SCAN in VASP, lined up by the atoms' potentials in each slab's middle, and followed to the interface along any field there.", "check_against_measurements": {"summary": "The valence offsets were compared with published measurements on 103 pairs, whatever face was measured, and the conduction offsets on 40, many of them derived from measured gaps. They were 0.91 and 0.93 eV off (root mean square). Half of the valence offsets were within 0.38 eV, but 19 missed by over 1 eV, and the worst by 3.9 eV. Sorted afterwards, those with a face that is said to be made neutral by a partly filled plane, or with a warning of a field, did no better than predicting no change, and those with a gap of over 6 eV were about 1.2 eV off. The work and the dipole are unchecked. About a fifth of the library was added after this comparison: most of its magnets, ordered alloys and semimetals, every crystal of over 24 atoms, and those with Pr, Nd or a noble gas.", "properties": {"valence offset": {"bar": "missed, with a mean error in a change of 0.92 eV, against a bar of 0.35 and 1.76 for predicting no change", "least_change_taken_as_resolved": "0.95 eV"}, "conduction offset": {"bar": "missed, with a mean error in a change of 0.70 eV, against a bar of 0.35 and 1.42 for predicting no change", "least_change_taken_as_resolved": "0.95 eV"}}}, "warnings": ["Nothing tests how far the two crystals would react in time, or whether this interface could be grown. Other faces, endings or oxygen contents can give very different values."], "caution": "Some of these results are doubtful; see the notes after them.", "substrate": {"formula": "PtF4", "space_group": "Fdd2", "lattice_lengths_A": [9.236, 9.595, 5.534], "face": "(100)", "cells_in_the_ending": 1, "outer_planes_before_relaxing": "F₂, Pt at 1.2 Å, F₄ at 2.3 Å (the cut goes through a plane of F₄, and leaves it partly filled, with F₂)", "on_the_relaxed_bare_face": "each element's outermost atom lies at a depth of 0.0 Å for F and 1.4 Å for Pt", "hse06_gap_eV": 3.3, "r2scan_rvv10_gap_without_spin_orbit_coupling_eV": 1.82, "spin_orbit_coupling_included": true, "bare_ionisation_energy_eV": 11.73, "bare_electron_affinity_eV": 8.43}, "film": {"formula": "LaOF", "space_group": "P4/nmm", "lattice_lengths_A": [4.059, 4.059, 5.797], "face": "(001)", "cells_in_the_ending": 1, "outer_planes_before_relaxing": "F, La at 1.6 Å, O₂ at 2.9 Å (the cut goes through a plane of F₂, and leaves it partly filled, with F)", "on_the_relaxed_bare_face": "each element's outermost atom lies at a depth of 0.0 Å for F, 1.1 Å for La and 2.3 Å for O", "note": "The lattice lengths are the unstrained crystal's, and the bare levels the strained film's.", "hse06_gap_eV": 6.39, "r2scan_rvv10_gap_without_spin_orbit_coupling_eV": 5.02, "spin_orbit_coupling_included": true, "bare_ionisation_energy_eV": 6.69, "bare_electron_affinity_eV": 0.3}, "fit": "5 cells of LaOF(001) on 3 of PtF₄(100), with [110] along [011], in 79.6 Å² and 240 atoms; the film is strained by +0.2% and −3.5% in the plane and +1.4% along its normal", "values": {"valence_offset_eV": 1.13, "conduction_offset_eV": 4.22, "work_of_separation_J_per_m2": 1.52, "shortest_distance_across_A": 1.97, "interface_dipole_eV": -3.91, "alignment": "staggered (type II), with the lower conduction edge in PtF₄ and the higher valence edge in LaOF"}, "standard_errors": {}, "definitions": {"valence_offset_eV": "The film's valence edge less the substrate's.", "conduction_offset_eV": "The film's conduction edge less the substrate's.", "work_of_separation_J_per_m2": "The energy to part the interface into two relaxed slabs, with the film still strained.", "shortest_distance_across_A": "The shortest distance between an atom of the substrate and one of the film.", "interface_dipole_eV": "How far joining raises the film's levels against the substrate's, from where a common vacuum level puts them."}, "search": ["the learned potential PET-MAD, with D3's dispersion, relaxed 32 placings, and has a work of separation of 1.67 J/m² for this one", "PtF₄ ends, before relaxing and in one cell of its face, in F₂, Pt at 1.2 Å, F₄ at 2.3 Å (the cut goes through a plane of F₄, and leaves it partly filled, with F₂)", "LaOF ends, before relaxing and in one cell of its face, in F, La at 1.6 Å, O₂ at 2.9 Å (the cut goes through a plane of F₂, and leaves it partly filled, with F)"], "other_endings": [], "bonding": "shortest distance across 1.97 Å (F–Pt, the film's atom first); contacts within 1.17 times their covalent radii and 0.7 Å of both atoms' shortest: F–Pt 3.8 per nm² at 1.97–1.99 Å, La–F 13.8 per nm² at 2.54–3.08 Å", "structure": {"cell_A": [[-2.767, 4.798, 0.0], [-13.834, -4.798, 0.0], [0.0, 0.0, 56.0]], "symbols": "F F Pt F F F F Pt F F F F Pt F F F F Pt F F F F Pt F F F F Pt F F F F Pt F F F F Pt F F F F Pt F F F F Pt F F F F Pt F F F F Pt F F F F Pt F F F F Pt F F F F Pt F F F F Pt F F F F Pt F F F F Pt F F F F Pt F F F F Pt F F F F Pt F F F F Pt F F F F Pt F F F F Pt F F F La O O La F F La O O La F F La O O La F F La O O La F F La O O La F F La O O La F F La O O La F F La O O La F F La O O La F F La O O La F F La O O La F F La O O La F F La O O La F F La O O La F F La O O La F F La O O La F F La O O La F F La O O La F F La O O La F F La O O La F", "substrate_atoms": 120, "positions_from_the_learned_potential_A": [[-7.93, 0.11, 6.95], [-6.62, -2.27, 7.22], [-7.12, -0.84, 8.32], [-11.03, 0.1, 8.02], [-7.75, 0.69, 9.49], [-6.21, -1.85, 9.78], [-6.18, 3.02, 8.7], [-7.13, 2.36, 10.34], [-5.52, 1.65, 11.01], [-8.29, 1.69, 11.86], [-4.12, -0.73, 11.41], [-4.21, 4.08, 11.78], [-8.33, 0.0, 12.87], [-7.05, 0.8, 14.01], [-9.8, 0.81, 14.01], [-5.65, 3.21, 14.04], [-5.67, -1.6, 14.04], [-4.18, 2.4, 15.18], [-8.44, 1.6, 16.32], [-5.65, 1.59, 16.32], [-4.27, 3.98, 16.35], [-4.29, -0.8, 16.35], [-5.56, 0.0, 17.49], [-9.82, 0.8, 18.63], [-7.04, 0.81, 18.63], [-5.65, -1.59, 18.66], [-5.67, 3.2, 18.66], [-6.95, 2.4, 19.8], [-5.68, 1.63, 20.96], [-8.43, 1.54, 20.92], [-4.26, -0.8, 20.94], [-4.28, 4.03, 21.03], [-8.3, 0.0, 22.14], [-6.99, 0.73, 23.29], [-9.7, 0.87, 23.42], [-5.68, 3.27, 23.46], [-5.42, -1.76, 23.1], [-4.32, 2.29, 24.52], [-8.06, 1.86, 25.62], [-4.32, 3.85, 25.73], [-2.39, 0.11, 6.95], [-3.86, 2.53, 7.22], [-4.35, 3.96, 8.32], [-5.49, 0.1, 8.02], [-2.22, 0.69, 9.49], [-3.44, 2.95, 9.78], [-14.48, -1.78, 8.7], [-1.59, 2.36, 10.34], [-13.82, -3.15, 11.01], [-2.76, 1.69, 11.86], [-15.19, -0.73, 11.41], [-12.51, -0.71, 11.78], [-2.8, 0.0, 12.87], [-1.52, 0.8, 14.01], [-4.27, 0.81, 14.01], [-13.95, -1.59, 14.04], [-2.9, 3.2, 14.04], [-12.48, -2.4, 15.18], [-2.9, 1.6, 16.32], [-13.95, -3.21, 16.32], [-12.57, -0.81, 16.35], [-15.36, -0.8, 16.35], [-0.03, 0.0, 17.49], [-4.29, 0.8, 18.63], [-1.5, 0.81, 18.63], [-2.89, 3.21, 18.66], [-13.97, -1.6, 18.66], [-1.41, 2.4, 19.8], [-13.96, -3.18, 20.92], [-2.88, 1.55, 20.96], [-15.3, -0.82, 20.96], [-12.51, -0.84, 20.97], [-2.82, -0.01, 22.15], [-1.53, 0.75, 23.29], [-4.34, 0.71, 23.34], [-13.87, -1.66, 23.23], [-3.02, 2.99, 23.34], [-12.44, -2.44, 24.36], [-3.07, 1.22, 25.6], [-12.58, -1.02, 25.67], [-13.46, 0.11, 6.95], [-12.16, -2.27, 7.22], [-12.65, -0.84, 8.32], [-13.79, -4.7, 8.02], [-13.28, 0.69, 9.49], [-11.74, -1.85, 9.78], [-8.95, -1.78, 8.7], [-9.89, -2.44, 10.34], [-11.05, 1.65, 11.01], [-11.06, -3.11, 11.86], [-9.65, -0.73, 11.41], [-6.98, -0.71, 11.78], [-13.86, 0.0, 12.87], [-12.59, 0.8, 14.01], [-12.57, -3.98, 14.01], [-8.42, -1.59, 14.04], [-11.2, -1.6, 14.04], [-6.95, -2.4, 15.18], [-11.2, -3.2, 16.32], [-11.19, 1.59, 16.32], [-7.04, -0.81, 16.35], [-9.82, -0.8, 16.35], [-11.1, 0.0, 17.49], [-12.59, -4.0, 18.63], [-12.57, 0.81, 18.63], [-11.19, -1.59, 18.66], [-8.44, -1.6, 18.66], [-9.71, -2.4, 19.8], [-11.21, 1.62, 20.94], [-11.16, -3.24, 20.96], [-9.77, -0.81, 20.98], [-7.06, -0.8, 20.98], [-13.79, -0.04, 22.08], [-12.52, 0.7, 23.26], [-12.49, -4.04, 23.22], [-8.21, -1.56, 23.37], [-11.03, -1.65, 23.38], [-6.66, -2.23, 24.42], [-11.14, -3.18, 25.63], [-6.25, -0.65, 25.5], [-3.53, 0.79, 49.05], [-5.46, 1.27, 47.68], [-3.53, 0.78, 46.27], [-4.91, 3.18, 46.49], [-2.97, 2.71, 45.1], [-3.53, 0.78, 43.43], [-4.91, 3.18, 43.43], [-5.47, 1.26, 41.77], [-3.53, 0.78, 40.49], [-4.91, 3.18, 40.49], [-2.98, 2.7, 39.21], [-3.53, 0.78, 37.55], [-4.91, 3.18, 37.55], [-5.47, 1.26, 35.89], [-3.53, 0.78, 34.61], [-4.91, 3.18, 34.61], [-2.98, 2.7, 33.34], [-3.53, 0.78, 31.67], [-4.91, 3.18, 31.68], [-5.49, 1.26, 29.86], [-3.54, 0.77, 28.65], [-4.94, 3.2, 28.67], [-2.86, 2.8, 27.52], [-5.55, 1.69, 26.03], [-16.26, -0.17, 49.05], [-1.59, 0.31, 47.68], [-16.26, -0.17, 46.27], [-14.87, -2.57, 46.49], [-12.93, -3.05, 45.1], [-16.26, -0.18, 43.43], [-14.87, -2.58, 43.43], [-1.59, 0.3, 41.77], [-16.26, -0.18, 40.49], [-14.87, -2.58, 40.49], [-12.94, -3.06, 39.21], [-16.26, -0.18, 37.55], [-14.87, -2.58, 37.55], [-1.59, 0.3, 35.89], [-16.26, -0.18, 34.61], [-14.87, -2.58, 34.61], [-12.94, -3.06, 33.34], [-16.26, -0.18, 31.67], [-14.87, -2.58, 31.68], [-1.65, 0.29, 30.03], [-16.3, -0.18, 28.95], [-14.87, -2.61, 28.81], [-12.91, -3.16, 27.55], [-13.95, -3.26, 25.4], [-8.51, -2.09, 49.05], [-10.44, -1.61, 47.68], [-8.51, -2.09, 46.27], [-9.89, 0.31, 46.49], [-7.95, -0.17, 45.1], [-8.51, -2.1, 43.43], [-9.89, 0.3, 43.43], [-10.45, -1.62, 41.77], [-8.51, -2.1, 40.49], [-9.89, 0.3, 40.49], [-7.96, -0.18, 39.21], [-8.51, -2.1, 37.55], [-9.89, 0.3, 37.55], [-10.45, -1.62, 35.89], [-8.51, -2.1, 34.61], [-9.89, 0.3, 34.61], [-7.96, -0.18, 33.34], [-8.51, -2.1, 31.67], [-9.89, 0.3, 31.68], [-10.4, -1.61, 29.96], [-8.5, -2.07, 28.66], [-9.89, 0.34, 28.77], [-8.04, -0.18, 27.31], [-10.02, -0.34, 26.15], [-12.38, -1.13, 49.05], [-14.31, -0.65, 47.68], [-12.39, -1.13, 46.27], [-11.0, -3.53, 46.49], [-11.83, 0.79, 45.1], [-12.38, -1.14, 43.43], [-11.0, -3.54, 43.43], [-14.32, -0.66, 41.77], [-12.38, -1.14, 40.49], [-11.0, -3.54, 40.49], [-11.83, 0.78, 39.21], [-12.38, -1.14, 37.55], [-11.0, -3.54, 37.55], [-14.32, -0.66, 35.89], [-12.38, -1.14, 34.61], [-11.0, -3.54, 34.61], [-11.83, 0.78, 33.34], [-12.38, -1.14, 31.67], [-11.0, -3.54, 31.68], [-14.27, -0.67, 30.01], [-12.34, -1.17, 28.72], [-10.94, -3.57, 28.76], [-11.83, 0.69, 27.34], [-15.02, -0.6, 26.69], [-7.4, 1.75, 49.05], [-9.33, 2.23, 47.68], [-7.41, 1.74, 46.27], [-6.02, -0.65, 46.49], [-4.08, -1.13, 45.1], [-7.4, 1.74, 43.43], [-6.02, -0.66, 43.43], [-9.34, 2.22, 41.77], [-7.4, 1.74, 40.49], [-6.02, -0.66, 40.49], [-4.08, -1.14, 39.21], [-7.4, 1.74, 37.55], [-6.02, -0.66, 37.55], [-9.34, 2.22, 35.89], [-7.4, 1.74, 34.61], [-6.02, -0.66, 34.61], [-4.08, -1.14, 33.34], [-7.4, 1.74, 31.67], [-6.02, -0.66, 31.68], [-9.34, 2.25, 29.9], [-7.4, 1.78, 28.58], [-5.99, -0.65, 28.57], [-4.04, -1.11, 27.29], [-8.0, -2.47, 25.9]], "relaxed_positions_A": [[-7.93, 0.11, 6.95], [-6.62, -2.27, 7.22], [-7.12, -0.84, 8.32], [-11.03, 0.1, 8.02], [-7.75, 0.69, 9.49], [-6.21, -1.85, 9.78], [-6.18, 3.02, 8.7], [-7.13, 2.36, 10.34], [-5.52, 1.65, 11.01], [-8.29, 1.69, 11.86], [-4.12, -0.73, 11.41], [-4.21, 4.08, 11.78], [-8.33, 0.0, 12.87], [-7.05, 0.8, 14.01], [-9.8, 0.81, 14.01], [-5.65, 3.21, 14.04], [-5.67, -1.6, 14.04], [-4.18, 2.4, 15.18], [-8.44, 1.6, 16.32], [-5.65, 1.59, 16.32], [-4.27, 3.98, 16.35], [-4.29, -0.8, 16.35], [-5.56, 0.0, 17.49], [-9.82, 0.8, 18.63], [-7.04, 0.81, 18.63], [-5.65, -1.59, 18.66], [-5.67, 3.2, 18.66], [-6.95, 2.4, 19.8], [-5.68, 1.62, 20.95], [-8.43, 1.54, 20.9], [-4.25, -0.8, 20.93], [-4.29, 4.02, 20.99], [-8.31, 0.0, 22.11], [-6.98, 0.72, 23.23], [-9.7, 0.87, 23.36], [-5.69, 3.25, 23.36], [-5.44, -1.76, 23.05], [-4.3, 2.32, 24.43], [-8.1, 1.85, 25.56], [-4.28, 3.84, 25.63], [-2.39, 0.11, 6.95], [-3.86, 2.53, 7.22], [-4.35, 3.96, 8.32], [-5.49, 0.1, 8.02], [-2.22, 0.69, 9.49], [-3.44, 2.95, 9.78], [-14.48, -1.78, 8.7], [-1.59, 2.36, 10.34], [-13.82, -3.15, 11.01], [-2.76, 1.69, 11.86], [-15.19, -0.73, 11.41], [-12.51, -0.71, 11.78], [-2.8, 0.0, 12.87], [-1.52, 0.8, 14.01], [-4.27, 0.81, 14.01], [-13.95, -1.59, 14.04], [-2.9, 3.2, 14.04], [-12.48, -2.4, 15.18], [-2.9, 1.6, 16.32], [-13.95, -3.21, 16.32], [-12.57, -0.81, 16.35], [-15.36, -0.8, 16.35], [-0.03, 0.0, 17.49], [-4.29, 0.8, 18.63], [-1.5, 0.81, 18.63], [-2.89, 3.21, 18.66], [-13.97, -1.6, 18.66], [-1.41, 2.4, 19.8], [-13.98, -3.19, 20.92], [-2.88, 1.55, 20.93], [-15.31, -0.81, 20.95], [-12.54, -0.82, 20.94], [-2.81, -0.01, 22.12], [-1.52, 0.75, 23.24], [-4.34, 0.72, 23.26], [-13.89, -1.63, 23.18], [-3.02, 3.0, 23.22], [-12.45, -2.38, 24.32], [-3.07, 1.28, 25.49], [-12.59, -0.93, 25.57], [-13.46, 0.11, 6.95], [-12.16, -2.27, 7.22], [-12.65, -0.84, 8.32], [-13.79, -4.7, 8.02], [-13.28, 0.69, 9.49], [-11.74, -1.85, 9.78], [-8.95, -1.78, 8.7], [-9.89, -2.44, 10.34], [-11.05, 1.65, 11.01], [-11.06, -3.11, 11.86], [-9.65, -0.73, 11.41], [-6.98, -0.71, 11.78], [-13.86, 0.0, 12.87], [-12.59, 0.8, 14.01], [-12.57, -3.98, 14.01], [-8.42, -1.59, 14.04], [-11.2, -1.6, 14.04], [-6.95, -2.4, 15.18], [-11.2, -3.2, 16.32], [-11.19, 1.59, 16.32], [-7.04, -0.81, 16.35], [-9.82, -0.8, 16.35], [-11.1, 0.0, 17.49], [-12.59, -4.0, 18.63], [-12.57, 0.81, 18.63], [-11.19, -1.59, 18.66], [-8.44, -1.6, 18.66], [-9.71, -2.4, 19.8], [-11.21, 1.61, 20.93], [-11.16, -3.22, 20.94], [-9.78, -0.81, 20.97], [-7.07, -0.8, 20.96], [-13.81, -0.02, 22.06], [-12.53, 0.75, 23.2], [-12.49, -4.01, 23.19], [-8.24, -1.56, 23.31], [-11.04, -1.61, 23.3], [-6.68, -2.23, 24.38], [-11.15, -3.11, 25.55], [-6.31, -0.65, 25.42], [-3.5, 0.76, 49.03], [-5.44, 1.24, 47.66], [-3.51, 0.76, 46.25], [-4.89, 3.16, 46.47], [-2.95, 2.68, 45.08], [-3.51, 0.76, 43.41], [-4.89, 3.16, 43.41], [-5.44, 1.24, 41.75], [-3.51, 0.76, 40.47], [-4.89, 3.16, 40.47], [-2.95, 2.68, 39.19], [-3.51, 0.76, 37.53], [-4.89, 3.16, 37.53], [-5.44, 1.24, 35.87], [-3.51, 0.76, 34.59], [-4.89, 3.16, 34.59], [-2.95, 2.68, 33.31], [-3.51, 0.76, 31.65], [-4.89, 3.16, 31.65], [-5.46, 1.24, 29.91], [-3.52, 0.75, 28.64], [-4.92, 3.18, 28.67], [-2.85, 2.78, 27.53], [-5.54, 1.72, 25.87], [-16.23, -0.2, 49.03], [-1.56, 0.28, 47.66], [-16.24, -0.2, 46.25], [-14.85, -2.6, 46.47], [-12.91, -3.08, 45.08], [-16.23, -0.2, 43.41], [-14.85, -2.6, 43.41], [-1.57, 0.28, 41.75], [-16.23, -0.2, 40.47], [-14.85, -2.6, 40.47], [-12.91, -3.08, 39.19], [-16.23, -0.2, 37.53], [-14.85, -2.6, 37.53], [-1.57, 0.28, 35.87], [-16.23, -0.2, 34.59], [-14.85, -2.6, 34.59], [-12.91, -3.08, 33.31], [-16.23, -0.2, 31.65], [-14.85, -2.6, 31.65], [-1.61, 0.27, 30.05], [-16.27, -0.2, 28.93], [-14.85, -2.63, 28.78], [-12.88, -3.18, 27.55], [-13.94, -3.18, 25.34], [-8.48, -2.12, 49.03], [-10.42, -1.64, 47.66], [-8.49, -2.12, 46.25], [-9.87, 0.28, 46.47], [-7.93, -0.2, 45.08], [-8.49, -2.12, 43.41], [-9.87, 0.28, 43.41], [-10.42, -1.64, 41.75], [-8.49, -2.12, 40.47], [-9.87, 0.28, 40.47], [-7.93, -0.2, 39.19], [-8.49, -2.12, 37.53], [-9.87, 0.28, 37.53], [-10.42, -1.64, 35.87], [-8.49, -2.12, 34.59], [-9.87, 0.28, 34.59], [-7.93, -0.2, 33.31], [-8.49, -2.12, 31.65], [-9.87, 0.28, 31.65], [-10.39, -1.65, 29.99], [-8.48, -2.11, 28.65], [-9.87, 0.31, 28.78], [-8.04, -0.21, 27.36], [-9.99, -0.34, 26.12], [-12.36, -1.16, 49.03], [-14.29, -0.68, 47.66], [-12.36, -1.16, 46.25], [-10.98, -3.56, 46.47], [-11.8, 0.76, 45.08], [-12.36, -1.16, 43.41], [-10.98, -3.56, 43.41], [-14.3, -0.68, 41.75], [-12.36, -1.16, 40.47], [-10.98, -3.56, 40.47], [-11.81, 0.76, 39.19], [-12.36, -1.16, 37.53], [-10.98, -3.56, 37.53], [-14.3, -0.68, 35.87], [-12.36, -1.16, 34.59], [-10.98, -3.56, 34.59], [-11.81, 0.76, 33.31], [-12.36, -1.16, 31.65], [-10.98, -3.56, 31.65], [-14.25, -0.69, 30.04], [-12.32, -1.2, 28.71], [-10.93, -3.6, 28.75], [-11.79, 0.67, 27.39], [-15.11, -0.58, 26.55], [-7.38, 1.72, 49.03], [-9.31, 2.2, 47.66], [-7.38, 1.72, 46.25], [-6.0, -0.68, 46.47], [-4.06, -1.16, 45.08], [-7.38, 1.72, 43.41], [-6.0, -0.68, 43.41], [-9.32, 2.2, 41.75], [-7.38, 1.72, 40.47], [-6.0, -0.68, 40.47], [-4.06, -1.16, 39.19], [-7.38, 1.72, 37.53], [-6.0, -0.68, 37.53], [-9.32, 2.2, 35.87], [-7.38, 1.72, 34.59], [-6.0, -0.68, 34.59], [-4.06, -1.16, 33.31], [-7.38, 1.72, 31.65], [-6.0, -0.68, 31.65], [-9.32, 2.22, 29.95], [-7.38, 1.75, 28.59], [-5.97, -0.67, 28.6], [-4.04, -1.14, 27.37], [-8.01, -2.5, 25.81]], "largest_force_eV_per_A": 0.125}, "notes_on_the_results": {"warnings": ["Alone, the slab of PtF₄ has states deep in its gap, as a face that isn't fully reconstructed does. Its bare levels, the dipole and the work may therefore be far from a real surface's, and so may the line-up where the crystals hardly bond.", "LaOF's bare levels, and so the dipole, are those of its partly filled plane, and may be far from a real surface's. So may the line-up, where the crystals hardly bond.", "The joined cell has rearranged, moving an atom of F in LaOF by 2.7 Å, and another search could end elsewhere.", "The crystals have begun to react or mix, and the values include that. These atoms have lost at least half of their shortest bonds to their own crystal, and are bonded to the other: 1 F of LaOF (from La to Pt).", "Alone, the slab of PtF₄ has rearranged, moving an atom of F by 2.1 Å. Its bare levels are that slab's, and the work is measured against it.", "Alone, the slab of LaOF has rearranged, moving an atom of F by 2.4 Å, much as in the joined cell. Its bare levels are that slab's, and the work is measured against it."]}, "run_times": ["structure search with the learned potential PET-MAD and D3 (240 atoms): 1,076 s on 16 vCPUs (AMD EPYC).", "r²SCAN+rVV10 potentials and edges of a bulk crystal in our DFT code, 2 runs (6 to 10 atoms): 4 to 12 s each on 16 vCPUs (AMD EPYC).", "HSE06 band edges of a bulk crystal in our DFT code, 2 runs (6 to 10 atoms): 8 to 19 s each on 16 vCPUs (AMD EPYC).", "r²SCAN+rVV10 relaxation of a slab in our DFT code, 3 runs (120 to 240 atoms): 259 to 2,611 s each on 16 vCPUs (AMD EPYC, Intel Xeon).", "r²SCAN+rVV10 single point of a slab in our DFT code, 3 runs (120 to 240 atoms): 102 to 369 s each on 16 vCPUs (AMD EPYC, Intel Xeon)."]}